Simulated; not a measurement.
{"title": "S dissolved in fcc Co, between its sites and at its vacancies", "series": ["Light impurities in fcc Co, at vacancies", "Light impurities in fcc Co, between the sites", "S in elemental metals, at vacancies", "S in elemental metals, between the sites"], "method": "Plane-wave PAW DFT in VASP 6.6.1, in a neutral periodic cell of the ideal crystal, of fixed size, with no spin–orbit coupling. The crystal is treated as wholly ferromagnetic, even above its Curie point, and RPBE leads since r²SCAN overstates such metals' magnetism. No other magnetic order was tried. The learned potentials PET-OMat-S 1.0 and PET-MAD-S 1.6 proposed structures and shaped the optimiser's steps, and give none of the values. RPBE relaxed them with quicker settings: a coarse 2×2×2 k-mesh, a smearing of 0.2 eV, a cutoff of 400 eV, and softer PAW datasets, some with fewer semicore shells. Those also gave the guest's force constants, by central differences with the host held still. Its final energies are single points at 500 eV, with the recommended or harder datasets, on a 6×6×6 mesh in the coarse mesh's density (Harris's energy), extrapolated from a smearing of 0.1 eV to none. For those each structure was given any symmetry that it had within 0.1 Å, and stretched to those datasets' lattice, which was relaxed at 800 eV. r²SCAN and PBEsol gave single points at those structures on the coarse mesh, stretched to each one's own lattice, and take RPBE's correction for the mesh and its force constants. Each relaxed its own gases and elements.", "search": "Each potential relaxed the guest from starts all over the crystal and within 2.8 Å of each vacancy, and shook the lowest forms. RPBE screened the unlike low ones by single points, and relaxed the likeliest. A lower form can be missed, and the guest meets no other defect or guest. Twenty random cases were searched again, harder and from another seed but with the same potentials. They gave no lower interstitial, and one trap that was 0.04 eV lower. ", "definitions": "A solution energy is that of putting one guest atom in the crystal, in the lowest form found, and is positive where that costs energy. It's static unless it has the zero-point energies, of the guest and the gas alone. At a vacancy the guest may take the empty site or lie beside it, and the removed atom joins the host. A binding energy is that gained when an interstitial guest meets a vacancy that is already there. A solubility is the guests per host atom in equilibrium with 1 bar of each named gas, for an ideal gas and guests that don't meet. Above about −2 it only says how far the guest's activity must fall for the solution to be dilute, and any compound that the guest forms with the host would cap it. Values at a temperature count the guest's own harmonic vibrations and its equivalent places, but not the host's vibrations, expansion, melting or changes of phase, which can be worth a decade or two. A relaxation volume is the defect's swelling of the crystal at a fixed shape: the rise in the cell's pressure times its volume, over the bulk modulus for an even scaling of the perfect crystal. A free crystal's can differ much where the crystal is anisotropic or its atoms shift under pressure, and a small one even in sign. The strain energy is roughly what the even swelling would release, and hasn't been taken off.", "known_errors": "We found no sound measurement for this sort of guest and host, so these values are unchecked. In tests, a still finer mesh moved solution and binding energies by up to 0.07 eV (6%) in eight cases, harder datasets at 600 eV by up to 0.04 eV (1%) in six, and a self-consistent density moved five solution energies by up to 0.03 eV (1%). Seventeen metals' vacancies were within 3% of a second program's. The fine mesh's own correction can be 0.6 eV (20 to 60%), so the other methods, which borrow it, aren't wholly independent. The cell's size wasn't tested. Relaxation volumes come from the coarse mesh, and were up to 12% off for five interstitials, and probably about 20% for copper's vacancy, though one doubtful test gave 50%.", "doubts": ["Some of these results are doubtful; see the notes after them."], "host": {"name": "fcc Co", "structure": "face-centred cubic", "space_group": "Fm-3m (225)", "RPBE lattice constants, Å": [3.554, 3.554, 3.554], "RPBE bulk modulus, under a uniform stretch with no relaxation, GPa": 189, "supercell": "108 sites, about 10 Å or more from their images", "moment, μB per atom": {"RPBE": 1.71, "r²SCAN": 1.88, "PBEsol": 1.6}}, "forms": {"as an interstitial": {"solution energy, eV": {"from S₂ gas": {"static": {"RPBE": 1.39, "r²SCAN": 2.39, "PBEsol": 0.68}, "with zero-point energies": {"RPBE": 1.45, "r²SCAN": 2.45, "PBEsol": 0.73}}, "from H₂S, leaving H₂": {"static": {"RPBE": 2.16, "r²SCAN": 3.21, "PBEsol": 1.64}, "with zero-point energies": {"RPBE": 2.11, "r²SCAN": 3.15, "PBEsol": 1.59}}}, "agreement": "RPBE, r²SCAN and PBEsol put the static solution energy from S₂ gas from 0.68 to 2.39 eV, a spread of 123% of RPBE's value.", "log₁₀ of the solubility in this form": {"under S₂": {"100 °C": {"RPBE": -24.6, "r²SCAN": -38.1, "PBEsol": -15.0}, "400 °C": {"RPBE": -16.0, "r²SCAN": -23.5, "PBEsol": -10.6}, "800 °C": {"RPBE": -11.9, "r²SCAN": -16.6, "PBEsol": -8.6}}, "under H₂S and H₂": {"100 °C": {"RPBE": -31.9, "r²SCAN": -46.0, "PBEsol": -24.9}, "400 °C": {"RPBE": -19.0, "r²SCAN": -26.8, "PBEsol": -15.1}, "800 °C": {"RPBE": -12.9, "r²SCAN": -17.8, "PBEsol": -10.5}}}, "RPBE's lowest form": {"form": "The guest lies 1.78 Å from the nearest site, which is one of Co.", "guest's nearest atoms' distances, Å": {"Co": [2.05, 2.05, 2.05, 2.05, 2.05, 2.05]}, "guest's Bader charge, e": -0.71, "guest's Bader volume, Å³": 11.9, "guest's moment, μB": -0.02, "change in the cell's moment, μB": -4.6, "quanta of the guest's vibrations, meV": [52, 52, 52], "relaxation volume, Å³": 15.3, "strain energy of the fixed cell, eV": 0.11, "atoms around the guest (x y z from it, Å)": "Co 0.00 0.00 -2.05; Co 0.00 0.00 2.05; Co -2.05 0.00 0.00; Co 2.05 0.00 0.00; Co 0.00 -2.05 0.00; Co 0.00 2.05 0.00; Co -1.81 -1.81 -1.81; Co -1.81 1.81 -1.81; Co 1.81 -1.81 -1.81; Co 1.81 1.81 -1.81; Co -1.81 -1.81 1.81; Co -1.81 1.81 1.81; Co 1.81 -1.81 1.81; Co 1.81 1.81 1.81"}}, "at a vacancy": {"lone vacancy's formation energy, eV": {"RPBE": 1.7, "r²SCAN": 1.73, "PBEsol": 2.01}, "solution energy, with the making of the vacancy, eV": {"from S₂ gas": {"static": {"RPBE": 0.45, "r²SCAN": 0.57, "PBEsol": -0.6}, "with zero-point energies": {"RPBE": 0.44, "r²SCAN": 0.56, "PBEsol": -0.61}}, "from H₂S, leaving H₂": {"static": {"RPBE": 1.23, "r²SCAN": 1.39, "PBEsol": 0.36}, "with zero-point energies": {"RPBE": 1.1, "r²SCAN": 1.26, "PBEsol": 0.24}}}, "binding energy, eV": {"static": {"RPBE": 2.64, "r²SCAN": 3.55, "PBEsol": 3.29}, "with zero-point energies": {"RPBE": 2.71, "r²SCAN": 3.62, "PBEsol": 3.36}}, "agreement": "RPBE, r²SCAN and PBEsol put the static binding energy from 2.64 to 3.55 eV, a spread of 34% of RPBE's value.", "log₁₀ of the vacancies per host atom that would trap half of the guests": {"100 °C": {"RPBE": -38.5, "r²SCAN": -50.9, "PBEsol": -47.4}, "400 °C": {"RPBE": -22.5, "r²SCAN": -29.4, "PBEsol": -27.5}, "800 °C": {"RPBE": -15.2, "r²SCAN": -19.5, "PBEsol": -18.2}}, "log₁₀ of the solubility in this form, with vacancies in equilibrium": {"under S₂": {"100 °C": {"RPBE": -9.1, "r²SCAN": -10.6, "PBEsol": 5.2}, "400 °C": {"RPBE": -6.2, "r²SCAN": -7.0, "PBEsol": 1.7}, "800 °C": {"RPBE": -4.8, "r²SCAN": -5.3, "PBEsol": 0.2}}, "under H₂S and H₂": {"100 °C": {"RPBE": -16.4, "r²SCAN": -18.5, "PBEsol": -4.7}, "400 °C": {"RPBE": -9.2, "r²SCAN": -10.4, "PBEsol": -2.7}, "800 °C": {"RPBE": -5.7, "r²SCAN": -6.5, "PBEsol": -1.7}}}, "in RPBE": {"form": "The guest is on a site of Co, 0.0 Å from its centre.", "guest's nearest atoms' distances, Å": {"Co": [2.55, 2.55, 2.55, 2.55, 2.55, 2.55, 2.55, 2.55, 2.55, 2.55, 2.55, 2.55]}, "guest's Bader charge, e": -0.76, "guest's Bader volume, Å³": 14.9, "guest's moment, μB": 0.09, "change in the cell's moment, μB": -1.9, "quanta of the guest's vibrations, meV": [5, 5, 5], "relaxation volume, Å³": 1.0, "strain energy of the fixed cell, eV": 0.0, "atoms around the guest (x y z from it, Å)": "Co -1.80 -1.80 0.00; Co -1.80 1.80 0.00; Co 1.80 -1.80 0.00; Co 1.80 1.80 0.00; Co 0.00 -1.80 -1.80; Co 0.00 1.80 -1.80; Co -1.80 0.00 -1.80; Co 1.80 0.00 -1.80; Co 0.00 -1.80 1.80; Co 0.00 1.80 1.80; Co -1.80 0.00 1.80; Co 1.80 0.00 1.80"}}}, "notes_on_the_results": {"doubts": ["At the guest at the vacancy the guest is hardly held in one direction, so it was given a force constant of 0.3 eV/Å² there, and its entropy is rough."]}, "run_times": ["a perfect crystal, relaxed in r²SCAN in VASP, 2 runs (1 to 2 atoms): 142 to 189 s each on 32 vCPUs (AMD EPYC, Intel Xeon).", "a perfect crystal, relaxed in PBEsol in VASP, 2 runs (1 to 2 atoms): 55 to 140 s each on 32 vCPUs (AMD EPYC).", "a perfect crystal, relaxed in RPBE in VASP, 3 runs (1 to 2 atoms): 42 to 172 s each on 32 vCPUs (AMD EPYC).", "a reference gas, relaxed in r²SCAN in VASP, with its vibrations, 3 runs (2 to 3 atoms): 197 to 384 s each on 16 vCPUs (AMD EPYC).", "a reference gas, relaxed in PBEsol in VASP, with its vibrations, 3 runs (2 to 3 atoms): 159 to 232 s each on 16 vCPUs (AMD EPYC).", "a reference gas, relaxed in RPBE in VASP, with its vibrations, 3 runs (2 to 3 atoms): 90 to 222 s each on 16 vCPUs (AMD EPYC, Intel Xeon).", "single points in RPBE in VASP, with Bader charges by critic2, and RPBE's levels on the fine mesh, 6 runs (107 to 109 atoms): 2,041 to 5,217 s each on 32 vCPUs (AMD EPYC, Intel Xeon).", "a r²SCAN single point in VASP, on the coarse mesh, 6 runs (107 to 109 atoms): 3,729 to 5,236 s each on 16 vCPUs (AMD EPYC).", "a PBEsol single point in VASP, on the coarse mesh, 6 runs (107 to 109 atoms): 1,353 to 3,745 s each on 16 vCPUs (AMD EPYC, Intel Xeon).", "a search for forms and paths with the learned potential PET-OMat-S 1.0, which only proposes structures (109 atoms): 164 s on 8 vCPUs (Intel Xeon).", "a search for forms and paths with the learned potential PET-MAD-S 1.6, which only proposes structures (109 atoms): 773 s on 8 vCPUs (Intel Xeon).", "the choice of the next runs, with any further paths from the learned potential PET-OMat-S 1.0, 4 runs: 2 to 4 s each on 4 vCPUs (AMD EPYC, Intel Xeon).", "a RPBE single point in VASP, to screen a proposed structure, 6 runs (108 to 109 atoms): 1,056 to 2,346 s each on 16 vCPUs (AMD EPYC, Intel Xeon).", "a RPBE relaxation in VASP, with the guest's force constants, 3 runs (108 to 109 atoms): 2,572 to 3,711 s each on 32 vCPUs (AMD EPYC, Intel Xeon).", "a RPBE search for a saddle in VASP, with the guest's force constants and a descent to its ends, 2 runs (109 atoms): 6,484 to 15,221 s each on 32 vCPUs (AMD EPYC).", "a search for single sites' forms with the learned potential PET-MAD-S 1.6, which only proposes structures (107 atoms): 238 s on 4 vCPUs (AMD EPYC).", "a search for single sites' forms with the learned potential PET-OMat-S 1.0, which only proposes structures (107 atoms): 130 s on 4 vCPUs (AMD EPYC).", "a RPBE relaxation in VASP (107 atoms): 1,380 s on 32 vCPUs (AMD EPYC).", "a search for the guest's forms at a vacancy with the learned potential PET-OMat-S 1.0, which only proposes structures (108 atoms): 119 s on 8 vCPUs (AMD EPYC).", "a search for the guest's forms at a vacancy with the learned potential PET-MAD-S 1.6, which only proposes structures (108 atoms): 184 s on 8 vCPUs (Intel Xeon)."]}